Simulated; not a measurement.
{"formula": "Y3Ni4Sn4", "space_group": "Immm", "property": "orbital make-up of the electronic states", "method": {"name": "r²SCAN, with Löwdin's projections of the states", "program": "our DFT code", "known_error": "In our tests on 61 crystals, our DFT code and VASP agreed within 0.05 eV on a centre and 1 point on a share nine times in ten, but another choice of orbitals often changes a share by 10 to 60% of itself, and typically moves a centre by 0.1 eV, or by 0.3 for an early metal's d and 0.7 for a metal's p."}, "notes": ["Our DFT code projects the states on free atoms' orbitals, made orthogonal by Löwdin's method, and our own script averages over energy, so counts and shares are approximate.", "A shell's centre is the mean energy of the middle 80% of its filled states, over all its element's atoms, and its marks are the means around their 10% and 90% points. Its count includes its share of the bonds, so a formally empty shell has one too.", "Energies are from the Fermi level, and states are counted down to −12 eV, or −17 for Y 4d, Sn 5s and Sn 5p. A shell may have gaps between its marks, so its centre is a mean and needn't be a level. Weight in a distant band can pull a mark far out, and the centre too.", "Densities of states are of both spins, and are converged to about 5%, except beside narrow peaks and in dips. Those at the Fermi level are averaged over about 0.1 eV, so beside a steep edge they take in its tail.", "The rest of the states lies in shells that aren't named, such as most elements' outer s, or in no orbital, as between the atoms. Most metals' empty p shells aren't projected on, so their neighbours' counts and shares take in part of that weight.", "The d shell of Y is wide enough to take in part of the neighbours' states, so its weight in the filled states and at the Fermi level can be too high.", "These states are calculated without spin–orbit coupling, which would split Sn 5p."], "structure": {"cell": {"a": 4.066, "b": 4.427, "c": 25.169}, "sites": [["Y", "2a", 0, 0, 0], ["Y", "4j", 0.5, 0, 0.3458], ["Ni", "4i", 0, 0, 0.2538], ["Ni", "4j", 0.5, 0, 0.0974], ["Sn", "4i", 0, 0, 0.4438], ["Sn", "4j", 0.5, 0, 0.1961]], "relaxed_in": "r²SCAN", "starting_structure": "a guess, made by putting other elements into a known structure and scaling its cell"}, "values": {"filled_shells": {"Y 4d": {"electrons_per_atom": 2.1, "centre_eV": -2.27, "lower_mark_eV": -6.7, "upper_mark_eV": -0.3}, "Ni 3d": {"electrons_per_atom": 8.9, "centre_eV": -1.67, "lower_mark_eV": -2.8, "upper_mark_eV": -0.8}, "Sn 5s": {"electrons_per_atom": 1.4, "centre_eV": -7.97, "lower_mark_eV": -9.4, "upper_mark_eV": -4.4}, "Sn 5p": {"electrons_per_atom": 3.1, "centre_eV": -2.88, "lower_mark_eV": -5.1, "upper_mark_eV": -0.6}}, "states_at_the_fermi_level_per_eV_per_atom": 0.66, "mean_states_per_eV_per_atom_in_ranges_from_the_fermi_level": {"−1.5 to 0 eV": 1.29, "−0.3 to 0 eV": 0.73, "0 to 0.3 eV": 0.61, "0 to 1.5 eV": 0.46}, "shares_at_the_fermi_level_percent": {"Ni 3d": 36, "Y 4d": 30, "Sn 5p": 26, "Sn 5s": 1, "the rest": 7}, "states_at_the_fermi_level_per_eV_per_atom_of_its_element": {"Y 4d": 0.72, "Ni 3d": 0.66, "Sn 5s": 0.024, "Sn 5p": 0.47}}, "ground_state": {"method": "r²SCAN", "program": "our DFT code", "energy_above_hull_meV_per_atom": 93, "magnetic_order": "none"}, "notes_on_the_results": {"notes": ["Within 1.5 eV of the Fermi level the density of states, per eV and atom and averaged over about 0.1 eV, is highest (4.13) at the lower end of that range. Within 1.5 eV of the Fermi level it is lowest (0.32) at +0.85 eV."]}, "run_times": {"this_property": ["Our DFT code, r²SCAN single point with density of states (11 atoms, 9×9×9 k-mesh, 16×16×16 k-mesh for the density of states): 80 s on 16 vCPUs (AMD EPYC)."]}}